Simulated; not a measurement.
{"formula": "Ba3V2Se3S4", "space_group": "P6_3", "property": "magnetic ordering temperature, exchange couplings and magnons", "method": {"name": "r²SCAN+rVV10 fit to collinear orders' energies, with a classical Monte Carlo", "program": "The DFT code and UppASD 6.0.2", "known_error": "On insulators in our tests, it came within a quarter of the measured ordering temperature for 8 of 17, and was mostly too high."}, "notes": ["These values belong to the calculated collinear order, which may well not be the real one, and another order would have others.", "The couplings are from the energies of collinear orders, with the relaxed crystal held. 10 runs were made, in cells of up to 48 atoms. The k-meshes have 16 to 45 points. The order's distortion, which is averaged out of the structure, is left out of these runs too. It lowers the calculated order, so the model can understate that order's stability and its ordering temperature.", "The Curie–Weiss temperature is much rougher than an ordering temperature, and can have the wrong sign where couplings compete.", "With the same couplings, quantum spins S would have mean-field and Curie–Weiss temperatures (S + 1)/S times as large as these classical ones.", "An element's sites are numbered as they come in the structure.", "The remaining notes are on the crystal's structure and ground state.", "r²SCAN+rVV10 can choose the wrong magnetic order, or give one to a crystal that really has none."], "caution": "Some of these results are doubtful; see the notes after them.", "values": {"curie_temperature_K": null}, "structure": {"cell": {"a": 11.228, "c": 5.971}, "sites": [["Ba", "6c", 0.1482, 0.3643, 0], ["V", "2a", 0, 0, 0.2316], ["V", "2b", "1/3", "2/3", 0.5388], ["Se", "6c", 0.112, 0.577, 0.6578], ["S", "2b", "1/3", "2/3", 0.1836], ["S", "6c", 0.0808, 0.2015, 0.481]], "relaxed_in": "r²SCAN+rVV10", "starting_structure": "a guess, made by putting other elements into another crystal's structure, and relaxing or resizing it with learned potentials"}, "ground_state": {"method": "r²SCAN+rVV10", "program": "dft", "energy_above_hull_meV_per_atom": 0, "magnetic_order": "ferromagnetic", "kind_of_order_is_decided_in_this_method": false}, "notes_on_the_results": {"notes": ["Those differ slightly, which adds to the error of any difference between the runs, and can by itself fail a check.", "The fit is too poor for any of the figures below to be given as a value. Such a misfit comes from couplings of more than two spins, from orbitals that are filled differently in different orders, or from longer couplings than could be fitted.", "They are fitted to E = −Σ J e·e over pairs of unit vectors, so a positive J favours parallel spins. There are 3 couplings, out to 11.2 Å, which take in those of longer bonds. Of the couplings, 2 are too small to tell from none, and taken as none. The fit misses the energies by 25 meV per spin, where those energies span 160 meV per spin. The spins are V1 2.0 μB, by the orders' net moments.", "The chief couplings in meV, each with the first atom's number of such neighbours: V1–V1 +50.7 (2 at 2.99 Å).", "All of one atom's couplings add up to: V1 +101 meV.", "In the model this order is stable against every small turn, so no spiral, canting or other order lies lower.", "In a classical Monte Carlo (UppASD) it orders at 12 K, against 392 K in mean field. Its couplings of over a twentieth of the strongest join the spins only into chains. The Monte Carlo's figure then rests on what little holds the order together, and on the shape of the sample that was simulated, so it isn't given as a value. Whether and where the real crystal orders would also depend on quantum fluctuations and on the anisotropy, which is left out. The Curie–Weiss temperature is +392 K for these classical spins.", "Magnons, by UppASD's linear spin-wave theory without anisotropy: their band is 203 meV wide, and some spins twist almost freely, at least in one direction, so no stiffness is given for the long waves.", "The remaining notes are on the crystal's structure and ground state.", "The magnetic order is undecided, since the lowest states are too close to rank with confidence.", "A distortion to a lower symmetry shifts atoms by up to 0.02 Å, which is averaged out in the structure that is given.", "Calculated moments can open a gap as narrow as this crystal's in one that is really a metal, as r²SCAN's do in TaSe₂, though a real gap may also be wider."]}, "run_times": {"this_property": ["r²SCAN+rVV10 single point, 5 runs (48 atoms, spin-polarised): from 52 s to 2.4 min (both of those: 16 k-points) on 16 vCPUs (AMD EPYC), summing to 7.0 min.", "r²SCAN+rVV10 single point, 5 runs (spin-polarised): from 60 s (24 atoms, 45 k-points) to 5.7 min (48 atoms, 3×3×3 k-mesh) on 16 vCPUs (AMD EPYC), summing to 16 min.", "UppASD, classical Heisenberg Monte Carlo temperature scan with the model's ground state and spin waves (2 spins and 2 couplings per cell, supercells of some thousands of spins): 26 s on 16 vCPUs (AMD EPYC).", "Together these used 6.2 vCPU-hours."]}}